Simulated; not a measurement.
{"material": "I-42m Cu₂WS₄(001) on I4₁/amd TiO₂(112)", "family": "junctions of semiconductors and insulators", "design": {"substrate": "TiO2 I4_1/amd", "film": "Cu2WS4", "fit": 1}, "method": "One abrupt interface between two stoichiometric slabs in vacuum, at 0 K, with the film strained to the substrate. Each crystal was relaxed beforehand in r²SCAN+rVV10 in VASP. The learned potential PET-MAD ranked its faces and endings, and with D3 chose the arrangement, and but for a ferromagnet set the film's thinning and inner displacements and each slab's far face, which DFT holds as they are. r²SCAN+rVV10 in our DFT code (PAW, 480 eV, dipole correction) relaxed up to 6 Å on each side of the interface, and the same atoms of each slab alone, for up to three pairs of endings. The values are those of the pair with the highest work of separation less what its two cuts cost in the potential. Band edges are those of the unstrained bulk crystals in HSE06, plus any spin–orbit shift from r²SCAN in VASP, lined up by the atoms' potentials in each slab's middle, and followed to the interface along any field there.", "check_against_measurements": {"summary": "The valence offsets were compared with published measurements on 103 pairs, whatever face was measured, and the conduction offsets on 40, many of them derived from measured gaps. They were 0.91 and 0.93 eV off (root mean square). Half of the valence offsets were within 0.38 eV, but 19 missed by over 1 eV, and the worst by 3.9 eV. Sorted afterwards, those with a face that is said to be made neutral by a partly filled plane, or with a warning of a field, did no better than predicting no change, and those with a gap of over 6 eV were about 1.2 eV off. The work and the dipole are unchecked. About a fifth of the library was added after this comparison: most of its magnets, ordered alloys and semimetals, every crystal of over 24 atoms, and those with Pr, Nd or a noble gas.", "properties": {"valence offset": {"bar": "missed, with a mean error in a change of 0.92 eV, against a bar of 0.35 and 1.76 for predicting no change", "least_change_taken_as_resolved": "0.95 eV"}, "conduction offset": {"bar": "missed, with a mean error in a change of 0.70 eV, against a bar of 0.35 and 1.42 for predicting no change", "least_change_taken_as_resolved": "0.95 eV"}}}, "known_limit": "Our DFT code often warns that a k-mesh, which is shifted off Γ, lacks the crystal's symmetry. For 107 bulk crystals with that warning, the HSE06 gaps were within 0.1 eV of VASP's. Its effect on the slabs is untested.", "warnings": ["Nothing tests whether the two crystals would react, or whether this interface could be grown. Other faces, endings or oxygen contents can give very different values."], "substrate": {"formula": "TiO2", "space_group": "I4_1/amd", "lattice_lengths_A": [3.785, 3.785, 9.516], "face": "(112)", "cells_in_the_ending": 1, "outer_planes_before_relaxing": "O₂, Ti₂ at 1.0 Å, O₂ at 1.9 Å, O₂ at 2.3 Å", "hse06_gap_eV": 3.59, "spin_orbit_coupling_included": false, "bare_ionisation_energy_eV": 8.77, "bare_electron_affinity_eV": 5.17}, "film": {"formula": "Cu2WS4", "space_group": "I-42m", "lattice_lengths_A": [5.397, 5.397, 10.104], "face": "(001)", "cells_in_the_ending": 1, "outer_planes_before_relaxing": "S₂, Cu₂W at 1.3 Å, S₂ at 2.6 Å", "hse06_gap_eV": 2.3, "spin_orbit_coupling_included": true, "bare_ionisation_energy_eV": 6.32, "bare_electron_affinity_eV": 4.02}, "fit": "1 cell of Cu₂WS₄(001) on 1 of TiO₂(112), with [100] along [1-10], in 29.2 Å² and 76 atoms; the film is strained by +1.1% and −0.8% in the plane and +0.1% along its normal", "values": {"valence_offset_eV": 1.91, "conduction_offset_eV": 0.62, "work_of_separation_J_per_m2": 0.29, "shortest_distance_across_A": 2.98, "interface_dipole_eV": -0.53, "alignment": "staggered (type II), with the lower conduction edge in TiO₂ and the higher valence edge in Cu₂WS₄"}, "standard_errors": {}, "definitions": {"valence_offset_eV": "The film's valence edge less the substrate's.", "conduction_offset_eV": "The film's conduction edge less the substrate's.", "work_of_separation_J_per_m2": "The energy to part the interface into two relaxed slabs, with the film still strained.", "shortest_distance_across_A": "The shortest distance between an atom of the substrate and one of the film.", "interface_dipole_eV": "How far joining raises the film's levels against the substrate's, from where a common vacuum level puts them."}, "search": ["the learned potential PET-MAD, with D3's dispersion, relaxed 32 placings, and has a work of separation of 0.29 J/m² for this one", "TiO₂ ends, before relaxing and in one cell of its face, in O₂, Ti₂ at 1.0 Å, O₂ at 1.9 Å, O₂ at 2.3 Å", "Cu₂WS₄ ends, before relaxing and in one cell of its face, in S₂, Cu₂W at 1.3 Å, S₂ at 2.6 Å"], "other_endings": [], "bonding": "shortest distance across 2.98 Å (S–O, the film's atom first); contacts within 1.17 times their covalent radii and 0.7 Å of both atoms' shortest: none", "structure": {"cell_A": [[5.353, 0.0, 0.0], [0.0, 5.459, 0.0], [0.0, 0.0, 51.2]], "symbols": "O O Ti Ti O O O O Ti Ti O O O O Ti Ti O O O O Ti Ti O O O O Ti Ti O O O O Ti Ti O O O O Ti Ti O O O O Ti Ti O O S S Cu Cu W S S S S Cu Cu W S S S S Cu Cu W S S S S Cu Cu W S S", "substrate_atoms": 48, "positions_from_the_learned_potential_A": [[4.09, 4.95, 6.56], [5.28, 2.22, 6.56], [4.23, 1.0, 7.55], [5.14, 3.73, 7.55], [0.07, 0.15, 8.54], [3.95, 2.88, 8.54], [1.33, 3.52, 8.8], [2.68, 0.79, 8.8], [1.42, 5.18, 9.83], [2.59, 2.45, 9.83], [2.69, 4.19, 10.8], [1.33, 1.46, 10.8], [3.99, 2.12, 11.18], [0.02, 4.85, 11.18], [4.01, 3.83, 12.14], [5.35, 1.1, 12.14], [5.35, 2.83, 13.11], [4.01, 0.1, 13.11], [1.34, 0.79, 13.5], [2.68, 3.52, 13.5], [1.34, 2.52, 14.47], [2.68, 5.25, 14.47], [2.68, 1.52, 15.45], [1.34, 4.25, 15.45], [4.01, 4.94, 15.83], [5.35, 2.21, 15.83], [4.01, 1.21, 16.81], [5.35, 3.94, 16.81], [5.35, 0.21, 17.78], [4.01, 2.94, 17.78], [1.34, 3.62, 18.17], [2.68, 0.9, 18.17], [1.34, 5.35, 19.14], [2.68, 2.62, 19.14], [2.7, 4.34, 20.1], [1.31, 1.61, 20.1], [4.0, 2.26, 20.49], [0.01, 4.99, 20.49], [4.09, 4.01, 21.45], [5.28, 1.27, 21.46], [5.34, 2.94, 22.49], [4.02, 0.21, 22.48], [1.29, 0.87, 22.74], [2.72, 3.61, 22.73], [1.54, 2.74, 23.73], [2.48, 0.01, 23.74], [2.66, 1.55, 24.68], [1.37, 4.27, 24.69], [3.3, 1.88, 44.64], [0.74, 4.48, 44.64], [2.02, 0.45, 43.34], [4.69, 3.18, 43.34], [2.02, 3.18, 43.35], [3.29, 4.47, 42.05], [0.74, 1.88, 42.06], [0.61, 4.61, 39.53], [3.41, 1.75, 39.52], [4.69, 3.18, 38.24], [2.02, 0.45, 38.24], [4.69, 0.45, 38.24], [0.62, 1.75, 36.95], [3.41, 4.61, 36.95], [3.29, 1.88, 34.47], [0.74, 4.48, 34.47], [2.02, 0.45, 33.18], [4.69, 3.18, 33.19], [2.02, 3.18, 33.18], [3.3, 4.48, 31.9], [0.74, 1.88, 31.9], [0.63, 4.62, 29.39], [3.4, 1.74, 29.39], [4.69, 3.18, 28.13], [2.02, 0.45, 28.07], [4.69, 0.45, 28.12], [0.6, 1.76, 26.83], [3.44, 4.59, 26.83]], "relaxed_positions_A": [[4.09, 4.95, 6.56], [5.28, 2.22, 6.56], [4.23, 1.0, 7.55], [5.14, 3.73, 7.55], [0.07, 0.15, 8.54], [3.95, 2.88, 8.54], [1.33, 3.52, 8.8], [2.68, 0.79, 8.8], [1.42, 5.18, 9.83], [2.59, 2.45, 9.83], [2.69, 4.19, 10.8], [1.33, 1.46, 10.8], [3.99, 2.12, 11.18], [0.02, 4.85, 11.18], [4.01, 3.83, 12.14], [5.35, 1.1, 12.14], [5.35, 2.83, 13.11], [4.01, 0.1, 13.11], [1.34, 0.79, 13.5], [2.68, 3.52, 13.5], [1.34, 2.52, 14.47], [2.68, 5.25, 14.47], [2.68, 1.52, 15.45], [1.34, 4.25, 15.45], [4.01, 4.94, 15.83], [5.35, 2.21, 15.83], [4.01, 1.21, 16.81], [5.35, 3.94, 16.81], [5.35, 0.21, 17.78], [4.01, 2.94, 17.78], [1.34, 3.62, 18.17], [2.68, 0.9, 18.17], [1.34, 5.35, 19.14], [2.68, 2.62, 19.14], [2.7, 4.34, 20.1], [1.32, 1.61, 20.11], [4.01, 2.27, 20.49], [0.01, 5.0, 20.49], [4.08, 4.02, 21.46], [5.29, 1.29, 21.46], [5.33, 2.94, 22.5], [4.04, 0.21, 22.5], [1.3, 0.87, 22.74], [2.71, 3.61, 22.73], [1.53, 2.76, 23.74], [2.49, 0.03, 23.75], [2.65, 1.57, 24.68], [1.37, 4.29, 24.69], [3.29, 1.88, 44.63], [0.73, 4.48, 44.62], [2.02, 0.45, 43.32], [4.69, 3.18, 43.33], [2.01, 3.18, 43.34], [3.29, 4.48, 42.04], [0.73, 1.88, 42.05], [0.61, 4.61, 39.52], [3.41, 1.75, 39.51], [4.69, 3.18, 38.23], [2.01, 0.45, 38.23], [4.69, 0.45, 38.23], [0.62, 1.75, 36.94], [3.41, 4.62, 36.94], [3.29, 1.88, 34.46], [0.73, 4.48, 34.46], [2.02, 0.45, 33.17], [4.69, 3.18, 33.17], [2.01, 3.18, 33.17], [3.3, 4.48, 31.89], [0.73, 1.89, 31.88], [0.63, 4.62, 29.4], [3.4, 1.74, 29.4], [4.69, 3.18, 28.13], [2.02, 0.45, 28.08], [4.69, 0.45, 28.11], [0.6, 1.77, 26.84], [3.43, 4.59, 26.83]], "largest_force_eV_per_A": 0.023}, "run_times": ["structure search with the learned potential PET-MAD and D3 (76 atoms): 172 s on 16 vCPUs (AMD EPYC).", "r²SCAN+rVV10 potentials and edges of a bulk crystal in our DFT code, 2 runs (6 to 7 atoms): 7 to 9 s each on 16 vCPUs (AMD EPYC, Intel Xeon).", "HSE06 band edges of a bulk crystal in our DFT code, 2 runs (6 to 7 atoms): 8 to 12 s each on 16 vCPUs (AMD EPYC).", "r²SCAN+rVV10 relaxation of a slab in our DFT code, 3 runs (28 to 76 atoms): 20 to 143 s each on 16 vCPUs (AMD EPYC).", "r²SCAN+rVV10 single point of a slab in our DFT code, 3 runs (28 to 76 atoms): 11 to 58 s each on 16 vCPUs (AMD EPYC, Intel Xeon)."]}